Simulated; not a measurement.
{"property": "migration barrier, by several methods", "host": "GaP", "host_structure": "zinc-blende", "defect": "interstitial S", "charge": 0, "unpaired_electrons": 0, "definition": "The highest point of the lowest path that was found on which the guest can travel without end in at least one direction, counted from the defect's lowest form (a form is a relaxed local minimum), at a fixed charge and spin. As for diffusion in equilibrium, the path needn't pass through that form, though a guest that starts there has to get out of it first. The guest may take a host atom's site while that atom stays beside it (within 3.3 Å for the lowest form, unless the path has a lower one, and about 4.7 Å on the way, or 0.3 Å more in the larger cell). It leaves out the energy to form the defect, and any trapping at others. That path is r²SCAN's, for travel in all three dimensions. A rough first look in r²SCAN tried the charges +2, 0 and −2. This one was taken as the lowest of those over part of the gap. It needn't be the stable one at a given Fermi level.", "in_every_method": "The structures are r²SCAN's, in fixed supercells on the host's r²SCAN lattice, and the other methods' values are at those. A method shares the doubts of those that it builds on. There is no zero-point, thermal or spin–orbit term, and the two functionals have no added dispersion term. The values are for supercells with no spin polarisation, and a state with opposite moments on two parts of the defect can be lower.", "check_against_measurements": "The measured barriers were of guests and vacancies, mostly in silicon, all under 2.1 eV, and none of a halogen. RPA+ and CCSD(T) came no nearer than r²SCAN. The search can miss a lower form or path, which no later method would mend, and a measured barrier can include trapping or be along a harder direction.", "methods": [{"method": "r²SCAN", "program": "dft", "how": "Plane-wave PAW DFT, on the host's r²SCAN lattice, with the supercell fixed and all atoms free. Forms were relaxed from many starts and joined by climbing-image elastic bands, in r²SCAN at 420 eV, in 64 sites with 2×2×2 k-points. The search then went on from its low forms and hops in 216 sites with one mean-value k-point. In all it took 60 relaxations and 32 bands in r²SCAN. r²SCAN's barrier is from single points on the deciding structures, at 520 eV with 2×2×2 k-points. Those runs were made earlier, and aren't among the times below.", "known_error": "It missed 20 measured barriers in covalent semiconductors by 0.11 eV on average (at worst 0.75 too low).", "barrier_eV": 0.86}, {"method": "HSE06", "program": "dft", "how": "r²SCAN's value, plus the change from r²SCAN to HSE06 in self-consistent single points, in 64 sites at 520 eV with 2×2×2 k-points.", "known_error": "It missed 20 measured barriers in covalent semiconductors by 0.14 eV on average (at worst 0.76 too low).", "barrier_eV": 0.95}, {"method": "RPA+ on r²SCAN's orbitals", "program": "dft", "how": "r²SCAN's value, plus the change from r²SCAN to exact exchange with random-phase correlation and a local short-range correction, evaluated once on r²SCAN's orbitals. That is for the whole cell of 64 sites at 500 eV, without the cores' correlation, at the one k-point (½, ½, 0).", "known_error": "It missed 19 measured barriers in covalent semiconductors by 0.11 eV on average (at worst 0.78 too low). Another k-point moved its change by up to 0.24 eV in a test with a small gap, and by 0.03 or less in four others.", "barrier_eV": 0.95, "each_run_with_its_scf": ["14.8 minutes on 32 vCPUs, with 18 GiB", "16.6 minutes on 32 vCPUs, with 18 GiB"]}, {"method": "RPA+ on HSE06's orbitals", "program": "dft", "how": "HSE06's value, plus the change from HSE06 to exact exchange with random-phase correlation and a local short-range correction, evaluated once on HSE06's orbitals. That is for the whole cell of 64 sites at 500 eV, without the cores' correlation, at the one k-point (½, ½, 0).", "known_error": "It missed 20 measured barriers in covalent semiconductors by 0.11 eV on average (at worst 0.77 too low). Other k-points moved its change by up to 0.05 eV in five hops in Si and Ge.", "barrier_eV": 0.96, "each_run_with_its_scf": ["20.0 minutes on 32 vCPUs, with 23 GiB", "18.6 minutes on 32 vCPUs, with 23 GiB"]}, {"method": "CCSD(T) embedded in RPA+", "program": "dft", "how": "The value in RPA+ on HSE06's orbitals, plus the change when coupled cluster with singles, doubles and perturbative triples replaces it for 58 electrons on and around 1 S, 2 Ga and 4 P, in the same cell and at the same k-point. It keeps about 8 to 11 virtual natural orbitals for each occupied one, with an MP2 correction for more. The rest of the crystal stays in RPA+.", "known_error": "It missed 20 measured barriers in covalent semiconductors by 0.11 eV on average (at worst 0.73 too low). A larger region or more virtual orbitals moved it by up to 0.03 eV in five simple closed-shell hops.", "barrier_eV": 0.99, "each_run_with_its_scf_and_rpa": ["47.6 minutes on 32 vCPUs, with 39 GiB", "50.8 minutes on 32 vCPUs, with 39 GiB"]}], "warnings_in_those_runs": {"correlation_precision": "With these settings, the correlated method runs partly below double precision."}, "structures": {"about": "r²SCAN's places in the smaller cell, in Å, of the atoms near the change, at the minimum and then at the saddle, where like atoms are paired by nearness. The saddle needn't lie beside the minimum, so the arrows needn't show a single hop, and an atom's periodic image may be nearer to the guest than the place that is shown. A star marks CCSD(T)'s region.", "unit_cell_ang": [[5.451, 0.0, 0.0], [0.0, 5.451, 0.0], [0.0, 0.0, 5.451]], "supercell_ang": [[0.0, 0.0, 10.902], [10.902, 0.0, 0.0], [0.0, 10.902, 0.0]], "atoms": ["S* 0.00 0.00 0.00 → -0.09 -0.39 0.29", "Ga* -1.94 -0.75 0.63 → -2.21 -0.39 0.29", "P* 0.18 1.40 -1.50 → 0.00 1.25 -1.35", "P* -3.03 0.97 1.72 → -3.11 1.06 1.74", "P* -3.02 -1.82 -1.09 → -3.11 -1.84 -1.17", "P* -0.29 -1.97 1.86 → 0.00 -2.03 1.92", "Ga* 1.32 2.53 0.24 → 1.22 2.42 0.24", "Ga 1.31 -0.34 -2.63 → 1.22 -0.34 -2.53", "Ga 1.11 -0.41 2.99 → 1.22 -0.44 3.10", "Ga 1.11 -3.10 0.31 → 1.22 -3.20 0.33", "P 2.51 1.00 1.64 → 2.49 0.98 1.65", "P 2.48 -1.73 -1.09 → 2.49 -1.76 -1.08"]}, "run_times": ["r²SCAN single point, in the DFT code, 2 runs (65 atoms): 17 to 18 s each on 16 vCPUs (AMD EPYC).", "HSE06 single point, in the DFT code, 2 runs (65 atoms): 132 to 134 s each on 16 vCPUs (AMD EPYC).", "RPA+ single point on r²SCAN's orbitals, in the DFT code, 2 runs (65 atoms): 887 to 998 s each on 32 vCPUs (AMD EPYC).", "RPA+ single point on HSE06's orbitals, in the DFT code, 2 runs (65 atoms): 1,115 to 1,202 s each on 32 vCPUs (AMD EPYC).", "CCSD(T) within RPA+ single point on HSE06's orbitals, in the DFT code, 2 runs (65 atoms): 2,859 to 3,047 s each on 32 vCPUs (AMD EPYC)."]}